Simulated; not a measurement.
{"subject": "Diffusion of the Ta vacancy along the (11-22) twin boundary of TaN (WC type)", "series": ["Vacancies, alone or with a guest, diffusing along the (11-22) twin boundary of TaN (WC type), in which the moving element changes", "Diffusion of the Ta vacancy along grain boundaries of TaN (WC type), in which the boundary changes"], "method": "Plane-wave PAW r²SCAN, at a cutoff of 510 eV, with no spin–orbit coupling, zero-point energy, tunnelling or entropy. The periodic cell has 208 sites and one defect, 9.7 Å from its images. Its size is fixed, as are the atoms at its second boundary, 14.3 Å away. The perfect crystal's cell has 128 sites, and meshes that are about as dense. A learned potential proposed the defect's forms and the hops between them, some of several atoms at once, within about 4.5 Å of the boundary. An optimiser of ours then relaxed on r²SCAN's forces the forms that might be lowest, and the forms and saddles of the lowest routes, aiming at 0.03 eV/Å, on 4 k-points and with a Gaussian smearing of 0.25 eV. Those runs had no spin. Hops in which atoms pass from site to site in a ring round the cell were left out. Each relaxed hop was traced from end to end, in steps that move no atom by more than about 1 Å, so a short one may have no points but its ends and its top. No frequencies were calculated. Each energy is a single point on 24 k-points, with a search for lower electronic states, extrapolated from a smearing of 0.15 eV. There the program solves a few k-points and interpolates to the rest, and the search's trials take a coarser mesh. The other methods are such single points on r²SCAN's deciding structures, on 24 k-points, scaled to their own volume of TaN: PBEsol (480 eV, lengths × 0.9954) and RPBE (480 eV, lengths × 1.0098). Lengths, charges and moments are r²SCAN's. A route is a chain of hops that carries the defect on without end, at least partly along the named direction, and its migration barrier is its highest point over that defect's lowest form. Of the host's atoms only Ta was sent from site to site, so forms and routes with antisites weren't sought, though any that turned up count. They could raise or lower the barrier. The clean boundary has the crystal's composition, and a strongly bound defect may mean that a real one doesn't. Each migration barrier counts from the lowest state in its own cell, so where the boundary binds the mover it can have a higher one than the crystal and still carry more.", "known_errors": "In random cases without a gap, a second search, twice as hard and on another potential, changed the easiest direction's value by 0.03 eV on average (2% of the mean value), and by over 0.1 eV in 4 of 32, and the other direction's by 0.02 eV on average (1% of the mean value), and by over 0.1 eV in 3 of 32. In tests, mostly of metals' grain boundaries, a new search in a cell of about twice the area changed the easiest direction's value by 0.15 eV on average (8% of the mean value), and by over 0.1 eV in 7 of 12, and the other direction's by 0.13 eV on average (6% of the mean value), and by over 0.1 eV in 3 of 11. One ordered boundary or interface at 0 K isn't a real one, which is more disordered and has many routes.", "lab_check": "Too few measurements could be compared to pass or fail our migration barriers in conducting compounds. The mean error of r²SCAN was 1.56 eV for 3 loosely measured activation energies of guests in films of TiN (205% of their size, with all of ours too high). Such measurements disagree widely, and a film may have open gaps between its grains.", "clean_boundary": {"method": "r²SCAN", "crystal": "WC type", "disorientation_deg": 103.69, "energy_J_m2": 2.874, "excess_volume_A": 0.91, "work_of_separation_J_m2": 3.83, "roomiest_hole_radius_A": 2.39, "roomiest_hole_radius_in_the_bulk_A": 1.84, "repeat_in_coincidence_cells": 1, "found_by": "A search of 1,150 trials on interatomic potentials, ranked by the learned PET-MAD, varied the grains' slide, the boundary's number of atoms and its repeat, at the crystal's composition. r²SCAN relaxed the lowest candidates, and this is the lowest of those that ended soundly, or the simplest that ties with it."}, "doubts": ["Some of these results are doubtful; see the notes after them."], "in_the_perfect_crystal": [{"defect": "the Ta vacancy", "searched": {"PET-MAD": {"starts": 5, "forms": 2, "paths": 8}, "r²SCAN": {"forms": 2, "paths": 1}}, "forms": [{"form": "A", "emptiest_Ta_site_before_it_was_emptied": {"neighbours_A": {"N": [2.23, 2.23, 2.23, 2.23, 2.23, 2.23]}, "next_atom_beyond_those_A": 2.88, "Voronoi_volume_A3": 10.8}, "nearest_atom_to_that_site_now_A": 2.33, "over_the_lowest_form_eV": {"r²SCAN": 0.0}}, {"form": "B", "emptiest_Ta_site_before_it_was_emptied": {"neighbours_A": {"N": [2.23, 2.23, 2.23, 2.23, 2.23, 2.23]}, "next_atom_beyond_those_A": 2.88, "Voronoi_volume_A3": 10.8}, "nearest_atom_to_that_site_now_A": 1.45, "host_atoms_well_off_their_sites": 1, "over_the_lowest_form_eV": {"r²SCAN": 2.03}}], "main_hops": [{"hop": 1, "between_forms": ["A", "B"], "atoms_that_move_A": [["Ta", 1.32]], "Ta_at_the_top": {"neighbours_A": {"N": [1.99, 1.99, 1.99]}, "next_atom_beyond_those_A": 3.11, "Voronoi_volume_A3": 14.5, "Bader_charge_e": 1.78}, "top_over_its_two_ends_eV": {"r²SCAN": [2.05, 0.03]}, "top_over_the_lowest_form_eV": {"r²SCAN": 2.05}}], "lowest_route_in_any_direction": {"hops_in_a_repeat": 2, "repeat_A": 2.88, "highest_hop": 1, "migration_barrier_eV": {"r²SCAN": 2.05, "PBEsol": 1.88, "RPBE": 1.71}}}], "at_the_boundary": [{"defect": "the Ta vacancy", "searched": {"PET-MAD": {"starts": 20, "forms": 12, "paths": 304}, "r²SCAN": {"forms": 7, "paths": 4, "further_tops_looked_at": 15}}, "forms": [{"form": "A", "emptiest_Ta_site_before_it_was_emptied": {"height_A": 0.97, "neighbours_A": {"N": [2.05, 2.16, 2.17, 2.26, 2.37]}, "next_atom_beyond_those_A": 2.81, "Voronoi_volume_A3": 13.3}, "nearest_atom_to_that_site_now_A": 2.1, "over_the_lowest_form_eV": {"r²SCAN": 0.0}}, {"form": "B", "emptiest_Ta_site_before_it_was_emptied": {"height_A": 0.97, "neighbours_A": {"N": [2.05, 2.16, 2.17, 2.26, 2.37]}, "next_atom_beyond_those_A": 2.81, "Voronoi_volume_A3": 13.3}, "nearest_atom_to_that_site_now_A": 2.02, "host_atoms_well_off_their_sites": 1, "over_the_lowest_form_eV": {"r²SCAN": 0.25}}, {"form": "C", "emptiest_Ta_site_before_it_was_emptied": {"height_A": 1.97, "neighbours_A": {"N": [2.16, 2.17, 2.24, 2.27, 2.29]}, "next_atom_beyond_those_A": 2.81, "Voronoi_volume_A3": 14.0}, "nearest_atom_to_that_site_now_A": 2.3, "over_the_lowest_form_eV": {"r²SCAN": 0.36}}, {"form": "D", "emptiest_Ta_site_before_it_was_emptied": {"height_A": 3.03, "neighbours_A": {"N": [2.14, 2.15, 2.22, 2.22, 2.23, 2.24]}, "next_atom_beyond_those_A": 2.87, "Voronoi_volume_A3": 10.5}, "nearest_atom_to_that_site_now_A": 2.22, "over_the_lowest_form_eV": {"r²SCAN": 0.95}}, {"form": "E", "emptiest_Ta_site_before_it_was_emptied": {"height_A": 4.05, "neighbours_A": {"N": [2.12, 2.21, 2.22, 2.22, 2.23, 2.24]}, "next_atom_beyond_those_A": 2.89, "Voronoi_volume_A3": 10.6}, "nearest_atom_to_that_site_now_A": 2.14, "over_the_lowest_form_eV": {"r²SCAN": 1.28}}, {"form": "F", "emptiest_Ta_site_before_it_was_emptied": {"height_A": 1.97, "neighbours_A": {"N": [2.16, 2.17, 2.24, 2.27, 2.29]}, "next_atom_beyond_those_A": 2.81, "Voronoi_volume_A3": 14.0}, "nearest_atom_to_that_site_now_A": 1.78, "host_atoms_well_off_their_sites": 1, "over_the_lowest_form_eV": {"r²SCAN": 1.35}}, {"form": "G", "emptiest_Ta_site_before_it_was_emptied": {"height_A": 0.97, "neighbours_A": {"N": [2.05, 2.16, 2.17, 2.26, 2.37]}, "next_atom_beyond_those_A": 2.81, "Voronoi_volume_A3": 13.3}, "nearest_atom_to_that_site_now_A": 1.79, "host_atoms_well_off_their_sites": 2, "over_the_lowest_form_eV": {"r²SCAN": 1.49}}], "main_hops": [{"hop": 1, "between_forms": ["B", "A"], "atoms_that_move_A": [["Ta", 1.65]], "Ta_at_the_top": {"height_A": 1.43, "neighbours_A": {"N": [1.95, 2.03]}, "next_atom_beyond_those_A": 2.86, "Voronoi_volume_A3": 17.3, "Bader_charge_e": 1.44}, "top_over_its_two_ends_eV": {"r²SCAN": [1.07, 1.31]}, "top_over_the_lowest_form_eV": {"r²SCAN": 1.31}}, {"hop": 2, "between_forms": ["B", "A"], "atoms_that_move_A": [["Ta", 2.67], ["Ta", 2.2]], "Ta_at_the_top": {"height_A": 0.44, "neighbours_A": {"N": [2.11, 2.45, 2.57, 2.67], "Ta": [2.8, 2.82]}, "next_atom_beyond_those_A": 2.89, "Voronoi_volume_A3": 17.2, "Bader_charge_e": 1.18}, "top_over_its_two_ends_eV": {"r²SCAN": [1.48, 1.73]}, "top_over_the_lowest_form_eV": {"r²SCAN": 1.73}}, {"hop": 3, "between_forms": ["F", "A"], "atoms_that_move_A": [["Ta", 2.69], ["Ta", 1.77]], "Ta_at_the_top": {"height_A": 0.43, "neighbours_A": {"N": [2.01, 2.13]}, "next_atom_beyond_those_A": 2.73, "Voronoi_volume_A3": 17.6, "Bader_charge_e": 1.44}, "top_over_its_two_ends_eV": {"r²SCAN": [0.5, 1.86]}, "top_over_the_lowest_form_eV": {"r²SCAN": 1.86}}, {"hop": 4, "between_forms": ["F", "A"], "atoms_that_move_A": [["Ta", 1.76]], "Ta_at_the_top": {"height_A": 1.44, "neighbours_A": {"N": [2.07, 2.11, 2.12]}, "next_atom_beyond_those_A": 2.88, "Voronoi_volume_A3": 16.2, "Bader_charge_e": 1.67}, "top_over_its_two_ends_eV": {"r²SCAN": [0.56, 1.92]}, "top_over_the_lowest_form_eV": {"r²SCAN": 1.92}}], "lowest_route_along_[1-100]": {"hops_in_a_repeat": 2, "repeat_A": {"[1-100]": 5.09, "[11-2-3]": 0.0}, "highest_hop": 4, "migration_barrier_eV": {"r²SCAN": 1.92, "PBEsol": 1.88, "RPBE": 1.73}}, "lowest_route_along_[11-2-3]": {"hops_in_a_repeat": 4, "repeat_A": {"[1-100]": 0.0, "[11-2-3]": 4.12}, "highest_hop": 2, "migration_barrier_eV": {"r²SCAN": 1.73, "PBEsol": 1.71, "RPBE": 1.57}}}], "result": {"in the perfect crystal": {"migration_barrier_eV": {"r²SCAN": 2.05, "PBEsol": 1.88, "RPBE": 1.71}}, "along [1-100]": {"migration_barrier_eV": {"r²SCAN": 1.92, "PBEsol": 1.88, "RPBE": 1.73}}, "along [11-2-3]": {"migration_barrier_eV": {"r²SCAN": 1.73, "PBEsol": 1.71, "RPBE": 1.57}}, "segregation_energy_eV_negative_if_bound": {"r²SCAN": -1.37, "PBEsol": -1.18, "RPBE": -1.26}, "easiest_top_over_the_lowest_state_in_the_perfect_crystal_eV": {"r²SCAN": 0.36, "PBEsol": 0.53, "RPBE": 0.31}, "easiest_direction_less_the_perfect_crystal_eV": {"r²SCAN": -0.33, "PBEsol": -0.16, "RPBE": -0.14}, "agreement": "The methods agree on the sign. In r²SCAN, PBEsol and RPBE the migration barrier is lower along the boundary. They span 0.19 eV, or 58% of the largest.", "with_the_segregation_energy_counted": {"about": "That difference plus the segregation energy is the change in the activation energy of the flux that this defect carries, while it's dilute and in equilibrium with the perfect crystal. A strongly bound one soon fills its sites, and then gains less. Another defect may carry more.", "easiest_direction_less_the_perfect_crystal_eV": {"r²SCAN": -1.7, "PBEsol": -1.34, "RPBE": -1.41}, "agreement": "The methods agree on the sign. In r²SCAN, PBEsol and RPBE that flux has a lower activation energy along the boundary. They span 0.36 eV, or 21% of the largest."}, "log10_rates": {"about": "The common logarithm of (kT/h) exp(−E/kT), per second, with that migration barrier as E. The prefactor is assumed, and entropies and correlation are left out, so it may be off by a few powers of ten. It's for a defect that is already there.", "at_100_C": {"easiest direction": {"r²SCAN": -10.5, "PBEsol": -10.2, "RPBE": -8.3, "spread": 2.2}, "perfect crystal": {"r²SCAN": -14.8, "PBEsol": -12.5, "RPBE": -10.2, "spread": 4.6}}, "at_400_C": {"easiest direction": {"r²SCAN": 0.2, "PBEsol": 0.3, "RPBE": 1.4, "spread": 1.2}, "perfect crystal": {"r²SCAN": -2.2, "PBEsol": -0.9, "RPBE": 0.3, "spread": 2.5}}}}, "structures": {"of": "the Ta vacancy, at the boundary, relaxed in r²SCAN", "cell_A": [[5.0862, 8.2328, 0.0], [-5.0862, 8.2328, 0.0], [0.0, 0.0, 28.5734]], "boundary_at_z_A": 14.29, "symbols": "N N N N N N N N Ta Ta Ta Ta Ta Ta Ta Ta Ta Ta Ta Ta Ta Ta Ta Ta N N N N N N N N N N N N N N N N N N N N N N N N N N N N N N N N N N N N N N N N N N N N N N N N N N N N N N N N N N N N N N N N N N N N N N N N N N N N N N N N N N N N N N N N N N N N N N N N Ta Ta Ta Ta Ta Ta Ta Ta Ta Ta Ta Ta Ta Ta Ta Ta Ta Ta Ta Ta Ta Ta Ta Ta Ta Ta Ta Ta Ta Ta Ta Ta Ta Ta Ta Ta Ta Ta Ta Ta Ta Ta Ta Ta Ta Ta Ta Ta Ta Ta Ta Ta Ta Ta Ta Ta Ta Ta Ta Ta Ta Ta Ta Ta Ta Ta Ta Ta Ta Ta Ta Ta Ta Ta Ta Ta Ta Ta Ta Ta Ta Ta Ta Ta Ta Ta Ta", "lowest_form_A": [[2.83, 2.82, 1.04], [2.25, 0.76, 27.53], [2.83, 6.94, 1.04], [2.25, 4.88, 27.53], [2.83, 11.05, 1.04], [2.25, 8.99, 27.53], [2.83, 15.17, 1.04], [2.25, 13.11, 27.53], [1.9, 0.88, 0.98], [4.6, 1.99, 1.97], [0.49, 4.05, 26.61], [3.19, 2.94, 27.6], [1.9, 5.0, 0.98], [4.6, 6.11, 1.97], [0.49, 8.16, 26.61], [3.19, 7.05, 27.6], [1.9, 9.11, 0.98], [4.6, 10.22, 1.97], [0.49, 12.28, 26.61], [3.19, 11.17, 27.6], [1.9, 13.23, 0.98], [4.6, 14.34, 1.97], [0.49, 16.4, 26.61], [3.19, 15.29, 27.6], [0.36, 3.98, 2.12], [2.89, 0.92, 3.0], [0.33, 2.0, 4.05], [2.89, 3.04, 5.09], [0.35, 4.1, 6.11], [2.9, 1.03, 7.14], [0.36, 2.08, 8.17], [2.89, 3.13, 9.22], [0.36, 0.07, 10.25], [2.96, 1.1, 11.18], [0.3, 2.2, 12.16], [2.96, 3.56, 13.3], [2.27, 1.3, 15.38], [4.7, 0.14, 16.41], [2.17, 3.2, 17.3], [4.74, 2.12, 18.34], [2.19, 1.08, 19.39], [4.73, 0.02, 20.4], [2.19, 3.09, 21.43], [4.74, 2.04, 22.46], [2.19, 0.99, 23.49], [4.75, 4.06, 24.52], [2.2, 2.98, 25.57], [4.72, 1.93, 26.45], [0.36, 8.1, 2.12], [2.89, 5.04, 3.0], [0.33, 6.12, 4.05], [2.89, 7.16, 5.09], [0.35, 8.21, 6.11], [2.9, 5.14, 7.15], [0.36, 6.19, 8.18], [2.9, 7.24, 9.2], [0.36, 4.16, 10.25], [2.9, 5.26, 11.29], [0.37, 6.32, 12.15], [2.82, 7.49, 13.23], [2.22, 5.45, 15.32], [4.69, 4.24, 16.39], [2.18, 7.32, 17.29], [4.74, 6.23, 18.33], [2.19, 5.19, 19.37], [4.73, 4.14, 20.4], [2.19, 7.21, 21.43], [4.74, 6.16, 22.46], [2.19, 5.1, 23.49], [4.75, 8.18, 24.52], [2.2, 7.1, 25.57], [4.72, 6.04, 26.45], [0.36, 12.22, 2.12], [2.89, 9.16, 3.0], [0.33, 10.23, 4.05], [2.89, 11.28, 5.09], [0.35, 12.33, 6.11], [2.9, 9.26, 7.14], [0.36, 10.31, 8.17], [2.9, 11.36, 9.2], [0.35, 8.29, 10.23], [2.9, 9.36, 11.29], [0.36, 10.43, 12.15], [2.83, 11.61, 13.25], [2.24, 9.54, 15.33], [4.71, 8.36, 16.42], [2.19, 11.44, 17.28], [4.74, 10.36, 18.33], [2.19, 9.31, 19.37], [4.73, 8.26, 20.4], [2.19, 11.32, 21.43], [4.73, 10.27, 22.46], [2.2, 9.22, 23.49], [4.75, 12.29, 24.52], [2.2, 11.22, 25.57], [4.72, 10.16, 26.45], [0.36, 16.33, 2.12], [2.89, 13.27, 3.0], [0.33, 14.35, 4.05], [2.89, 15.39, 5.09], [0.35, 16.45, 6.11], [2.9, 13.38, 7.14], [0.36, 14.43, 8.18], [2.9, 15.47, 9.19], [0.35, 12.42, 10.23], [2.9, 13.48, 11.26], [0.39, 14.59, 12.18], [2.88, 15.56, 13.2], [2.24, 13.69, 15.32], [4.7, 12.49, 16.4], [2.17, 15.56, 17.3], [4.74, 14.47, 18.33], [2.19, 13.42, 19.37], [4.73, 12.38, 20.4], [2.19, 15.44, 21.43], [4.74, 14.39, 22.46], [2.2, 13.34, 23.49], [4.75, 16.41, 24.52], [2.2, 15.33, 25.57], [4.72, 14.28, 26.45], [2.03, 2.99, 3.03], [4.59, 4.07, 4.05], [2.05, 0.99, 5.09], [4.59, 2.04, 6.11], [2.05, 3.09, 7.15], [4.6, 0.01, 8.17], [2.07, 1.07, 9.2], [4.6, 2.11, 10.22], [2.03, 3.11, 11.35], [4.55, 0.06, 12.31], [3.12, 3.14, 15.25], [0.5, 2.1, 16.24], [3.04, 1.13, 17.35], [0.48, 0.06, 18.34], [3.03, 3.14, 19.38], [0.49, 2.08, 20.4], [3.04, 1.03, 21.43], [0.5, 4.1, 22.46], [3.04, 3.05, 23.49], [0.5, 2.01, 24.52], [3.06, 0.93, 25.55], [2.03, 7.11, 3.03], [4.59, 8.18, 4.05], [2.05, 5.11, 5.09], [4.59, 6.16, 6.12], [2.05, 7.2, 7.15], [4.59, 4.14, 8.18], [2.06, 5.17, 9.22], [4.61, 6.25, 10.25], [2.04, 7.32, 11.25], [4.63, 4.18, 12.3], [1.89, 5.35, 13.31], [3.17, 7.39, 15.26], [0.46, 6.26, 16.24], [3.03, 5.24, 17.29], [0.48, 4.18, 18.33], [3.03, 7.24, 19.37], [0.49, 6.2, 20.4], [3.04, 5.15, 21.43], [0.5, 8.22, 22.46], [3.04, 7.17, 23.48], [0.5, 6.13, 24.52], [3.06, 5.05, 25.55], [2.03, 11.22, 3.03], [4.59, 12.3, 4.05], [2.05, 9.22, 5.09], [4.59, 10.27, 6.12], [2.05, 11.32, 7.14], [4.6, 8.25, 8.18], [2.06, 9.3, 9.2], [4.6, 10.34, 10.23], [2.05, 11.43, 11.25], [4.59, 8.36, 12.36], [1.89, 9.43, 13.31], [3.18, 11.48, 15.26], [0.46, 10.36, 16.24], [3.04, 9.37, 17.31], [0.48, 8.29, 18.34], [3.03, 11.37, 19.37], [0.49, 10.32, 20.4], [3.04, 9.27, 21.43], [0.5, 12.33, 22.46], [3.04, 11.28, 23.48], [0.5, 10.24, 24.52], [3.06, 9.17, 25.55], [2.03, 15.34, 3.03], [4.59, 16.41, 4.05], [2.05, 13.34, 5.09], [4.59, 14.39, 6.12], [2.05, 15.44, 7.14], [4.6, 12.36, 8.18], [2.06, 13.42, 9.2], [4.6, 14.46, 10.23], [2.07, 15.55, 11.26], [4.62, 12.39, 12.32], [1.93, 13.57, 13.31], [3.1, 15.69, 15.19], [0.46, 14.49, 16.25], [3.03, 13.5, 17.3], [0.48, 12.41, 18.33], [3.03, 15.48, 19.38], [0.49, 14.43, 20.4], [3.04, 13.38, 21.43], [0.5, 16.45, 22.46], [3.04, 15.4, 23.49], [0.5, 14.36, 24.52], [3.06, 13.28, 25.54]], "top_of_the_easiest_route_A": [[2.83, 2.82, 1.04], [2.25, 0.76, 27.53], [2.83, 6.94, 1.04], [2.25, 4.88, 27.53], [2.83, 11.05, 1.04], [2.25, 8.99, 27.53], [2.83, 15.17, 1.04], [2.25, 13.11, 27.53], [1.9, 0.88, 0.98], [4.6, 1.99, 1.97], [0.49, 4.05, 26.61], [3.19, 2.94, 27.6], [1.9, 5.0, 0.98], [4.6, 6.11, 1.97], [0.49, 8.16, 26.61], [3.19, 7.05, 27.6], [1.9, 9.11, 0.98], [4.6, 10.22, 1.97], [0.49, 12.28, 26.61], [3.19, 11.17, 27.6], [1.9, 13.23, 0.98], [4.6, 14.34, 1.97], [0.49, 16.4, 26.61], [3.19, 15.29, 27.6], [0.36, 3.99, 2.12], [2.89, 0.93, 3.01], [0.33, 2.01, 4.05], [2.89, 3.05, 5.09], [0.35, 4.11, 6.12], [2.9, 1.05, 7.15], [0.35, 2.11, 8.18], [2.91, 3.15, 9.22], [0.34, 0.08, 10.24], [2.79, 1.22, 11.24], [0.36, 2.22, 12.17], [2.84, 3.33, 13.24], [2.21, 1.29, 15.32], [4.72, 0.1, 16.26], [2.18, 3.18, 17.29], [4.73, 2.1, 18.33], [2.18, 1.06, 19.36], [4.72, 0.01, 20.38], [2.18, 3.08, 21.42], [4.73, 2.03, 22.45], [2.19, 0.98, 23.48], [4.75, 4.06, 24.52], [2.2, 2.98, 25.57], [4.72, 1.93, 26.45], [0.36, 8.1, 2.12], [2.89, 5.04, 3.01], [0.33, 6.12, 4.05], [2.9, 7.17, 5.09], [0.36, 8.23, 6.12], [2.9, 5.16, 7.15], [0.36, 6.21, 8.18], [2.91, 7.26, 9.2], [0.34, 4.24, 10.24], [2.9, 5.3, 11.28], [0.42, 6.37, 12.28], [2.68, 7.42, 13.23], [2.3, 5.34, 15.36], [4.71, 4.23, 16.41], [2.17, 7.28, 17.28], [4.73, 6.22, 18.34], [2.17, 5.18, 19.36], [4.72, 4.12, 20.4], [2.18, 7.2, 21.42], [4.73, 6.15, 22.46], [2.19, 5.1, 23.48], [4.75, 8.17, 24.52], [2.2, 7.1, 25.57], [4.72, 6.04, 26.45], [0.36, 12.22, 2.13], [2.89, 9.16, 3.01], [0.33, 10.24, 4.05], [2.89, 11.29, 5.09], [0.36, 12.34, 6.13], [2.9, 9.28, 7.14], [0.36, 10.33, 8.19], [2.9, 11.4, 9.22], [0.42, 8.3, 10.14], [2.95, 9.36, 11.19], [0.36, 10.59, 12.19], [2.98, 11.83, 13.3], [2.15, 9.49, 15.32], [4.68, 8.35, 16.4], [2.16, 11.4, 17.3], [4.73, 10.34, 18.33], [2.17, 9.29, 19.37], [4.72, 8.24, 20.4], [2.18, 11.31, 21.42], [4.73, 10.26, 22.45], [2.19, 9.21, 23.48], [4.75, 12.29, 24.52], [2.2, 11.21, 25.57], [4.72, 10.16, 26.45], [0.36, 16.34, 2.12], [2.89, 13.28, 3.01], [0.34, 14.36, 4.06], [2.89, 15.4, 5.09], [0.36, 16.46, 6.12], [2.9, 13.4, 7.16], [0.36, 14.44, 8.19], [2.91, 15.5, 9.23], [0.37, 12.42, 10.25], [2.93, 13.57, 11.3], [0.38, 14.62, 12.15], [2.84, 15.76, 13.26], [2.2, 13.6, 15.33], [4.68, 12.43, 16.36], [2.16, 15.53, 17.32], [4.72, 14.45, 18.32], [2.18, 13.41, 19.36], [4.72, 12.36, 20.39], [2.19, 15.43, 21.42], [4.73, 14.38, 22.45], [2.19, 13.33, 23.48], [4.75, 16.4, 24.52], [2.2, 15.33, 25.57], [4.72, 14.28, 26.45], [2.03, 3.0, 3.03], [4.59, 4.07, 4.06], [2.05, 1.0, 5.1], [4.59, 2.05, 6.13], [2.05, 3.1, 7.15], [4.61, 0.04, 8.18], [2.05, 1.1, 9.21], [4.61, 2.06, 10.33], [2.04, 3.22, 11.25], [1.93, 1.22, 13.27], [3.15, 3.23, 15.26], [0.44, 2.1, 16.23], [3.03, 1.12, 17.3], [0.47, 0.04, 18.33], [3.02, 3.11, 19.37], [0.49, 2.07, 20.39], [3.03, 1.02, 21.42], [0.49, 4.09, 22.45], [3.03, 3.04, 23.48], [0.49, 2.0, 24.52], [3.05, 0.93, 25.54], [2.03, 7.11, 3.03], [4.59, 8.19, 4.06], [2.05, 5.12, 5.09], [4.6, 6.16, 6.13], [2.06, 7.22, 7.14], [4.6, 4.14, 8.2], [2.06, 5.22, 9.21], [4.61, 6.26, 10.24], [2.05, 7.35, 11.25], [4.65, 4.2, 12.35], [1.97, 5.31, 13.34], [3.09, 7.41, 15.23], [0.51, 6.22, 16.17], [3.05, 5.23, 17.32], [0.47, 4.16, 18.31], [3.02, 7.23, 19.37], [0.48, 6.18, 20.38], [3.03, 5.14, 21.42], [0.49, 8.21, 22.45], [3.03, 7.16, 23.48], [0.49, 6.12, 24.52], [3.05, 5.05, 25.54], [2.03, 11.23, 3.03], [4.59, 12.31, 4.06], [2.05, 9.23, 5.09], [4.59, 10.29, 6.12], [2.05, 11.34, 7.16], [4.6, 8.27, 8.17], [2.07, 9.32, 9.2], [4.59, 10.37, 10.23], [2.03, 11.4, 11.35], [4.54, 8.34, 12.33], [0.34, 7.78, 13.85], [3.07, 11.37, 15.23], [0.48, 10.36, 16.25], [3.02, 9.34, 17.32], [0.48, 8.26, 18.3], [3.02, 11.35, 19.36], [0.48, 10.29, 20.39], [3.03, 9.25, 21.42], [0.49, 12.32, 22.45], [3.03, 11.28, 23.48], [0.49, 10.24, 24.52], [3.05, 9.16, 25.54], [2.03, 15.34, 3.03], [4.59, 16.42, 4.06], [2.05, 13.35, 5.1], [4.59, 14.4, 6.12], [2.05, 15.45, 7.16], [4.6, 12.4, 8.19], [2.07, 13.44, 9.24], [4.63, 14.54, 10.27], [2.05, 15.61, 11.28], [4.63, 12.45, 12.31], [1.9, 13.62, 13.31], [3.02, 15.62, 15.25], [0.47, 14.46, 16.24], [3.04, 13.45, 17.28], [0.48, 12.39, 18.34], [3.02, 15.46, 19.36], [0.49, 14.42, 20.39], [3.03, 13.37, 21.42], [0.49, 16.44, 22.45], [3.03, 15.39, 23.48], [0.49, 14.35, 24.52], [3.05, 13.28, 25.54]]}, "notes_on_the_results": {"doubts": ["For the Ta vacancy, at the boundary: it probably lies lower just beyond the searched zone, so it may not stay at the boundary."]}, "run_times": ["search for forms and paths on the learned potential PET-MAD (207 atoms): 1,820 s on 16 vCPUs (AMD EPYC).", "r²SCAN relaxations of forms, paths and saddles in the DFT code, 9 runs (207 atoms): 36 to 141 s each on one H100.", "force constants on the learned potential PET-MAD, from which DFT's optimiser starts, 7 runs (207 atoms): 87 to 141 s each on 8 vCPUs (AMD EPYC).", "search for forms and paths on the learned potential PET-MAD, 7 runs (127 to 207 atoms): 2 to 2,637 s each on 8 vCPUs (AMD EPYC, Intel Xeon).", "r²SCAN single point, with a search for lower electronic states, in the DFT code, 14 runs (127 to 207 atoms): 50 to 411 s each on one H100.", "PBEsol stresses of the perfect crystal, for its lattice, in the DFT code (2 atoms): 7 s on 16 vCPUs (AMD EPYC).", "PBEsol single point, with a search for lower electronic states, in the DFT code, 6 runs (127 to 207 atoms): 27 to 43 s each on one H100.", "RPBE stresses of the perfect crystal, for its lattice, in the DFT code (2 atoms): 10 s on 16 vCPUs (AMD EPYC).", "RPBE single point, with a search for lower electronic states, in the DFT code, 6 runs (127 to 207 atoms): 28 to 46 s each on one H100.", "r²SCAN single point, with a search for lower electronic states, in the DFT code, 2 runs (128 to 208 atoms): 491 to 5,314 s each on 16 vCPUs (AMD EPYC).", "PBEsol single point, with a search for lower electronic states, in the DFT code, 2 runs (128 to 208 atoms): 308 to 922 s each on 16 vCPUs (AMD EPYC).", "RPBE single point, with a search for lower electronic states, in the DFT code, 2 runs (128 to 208 atoms): 261 to 1,080 s each on 16 vCPUs (AMD EPYC).", "r²SCAN relaxations of forms, paths and saddles in the DFT code, 3 runs (127 atoms): 670 to 1,045 s each on 8 vCPUs (AMD EPYC 9755)."]}